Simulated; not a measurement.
{"material": "Pm-3m YbPd(110) on P-43m Cu₃TaSe₄(110)", "family": "metals on semiconductors and insulators", "design": {"substrate": "Cu3TaSe4", "film": "YbPd", "fit": 1}, "method": "One abrupt interface between two stoichiometric slabs in vacuum, at 0 K, with the film strained to the substrate. Indices are on the axes of each space group's standard setting. Each crystal was relaxed beforehand in r²SCAN+rVV10 in VASP. The learned potential PET-MAD ranked its faces and endings, and with D3 chose the arrangement, and but for magnetic metals and some other magnets set the film's thinning and inner displacements and each slab's far face, which DFT holds as they are. r²SCAN+rVV10 in our DFT code (PAW, 480 eV, dipole correction) relaxed up to 6 Å on each side of the interface, and the same atoms of each slab alone, for up to three pairs of endings. The values are those of the pair with the highest work of separation less the cost of its two cuts, which is the potential's less what the bare slabs gain in DFT. Band edges are those of the unstrained bulk crystals in HSE06, plus any spin–orbit shift from r²SCAN in VASP, lined up by the atoms' potentials in each slab's middle, and followed to the interface along any field there.", "check_against_measurements": {"summary": "The barriers were compared with published measurements on 249 pairs, whatever face was measured and with a pair's two barriers related by its measured gap, and were 0.45 eV off for electrons and 0.53 for holes (root mean square), with the largest misses on wide gaps. Their differences between two substrates under one metal beat predicting none, though for electrons only narrowly without the gaps of over 5 eV, but those between two metals on one substrate didn't: they were 0.44 eV off against 0.38, though 70% of those measured at 0.2 eV or more had the right sign. The works were compared with those of 62 pairs, mostly from liquid drops on ceramics or glass and then raised by 28% (the median by which the solid metals' calculated surface energies exceed their liquids' measured surface tensions), and were 0.76 J/m² too high on average, most of all on nitrides, SiC and diamond, and their differences were worse than predicting none (1.04 against 0.54 J/m²). The dipole is unchecked. Where two metals' barriers were calculated to differ by 0.65 eV or more, the measured difference was typically a third of that, so a ranking of metals is the calculation's, and may not hold in real contacts. The 25 electron barriers that were calculated at 0.6 eV or less, with 1.5 eV or more for holes, were 0.5 eV too low on average. About a fifth of the library was added after this comparison: most of its magnets, ordered alloys and semimetals, every crystal of over 24 atoms, and those with Pr, Nd or a noble gas. Eleven electron barriers with those metals, seven of them Cr's, were then 0.77 eV off, or 0.43 without Cr on BN, which was 2.2 eV too low. Three more were stopped unfinished.", "properties": {"electron barrier": {"bar": "missed, with an error in a change of substrate of 0.63 eV, against a bar of 0.40 and 1.31 for predicting no change", "least_change_taken_as_resolved": "0.65 eV"}, "hole barrier": {"bar": "missed, with an error in a change of substrate of 0.80 eV, against a bar of 0.40 and 1.71 for predicting no change", "least_change_taken_as_resolved": "0.8 eV"}}, "failed": {"a barrier's change between two metals on one substrate": "an error of 0.44 eV, against a bar of 0.40 and 0.38 for predicting no change", "work of separation": "an error in a change of 1.04 J/m², against a bar of 0.45 and 0.54 for predicting no change"}}, "warnings": ["Nothing tests how far the two crystals would react in time, or whether this interface could be grown. Other faces, endings or oxygen contents can give very different values."], "caution": "Some of these results are doubtful; see the notes after them.", "substrate": {"formula": "Cu3TaSe4", "space_group": "P-43m", "lattice_lengths_A": [5.619, 5.619, 5.619], "face": "(110)", "cells_in_the_ending": 1, "outer_planes_before_relaxing": "CuSe, CuTaSe₂ at 2.0 Å (the cut goes through a plane of Cu₂Se₂, and leaves it partly filled, with CuSe)", "on_the_relaxed_bare_face": "each element's outermost atom lies at a depth of 0.0 Å for Se, 0.4 Å for Cu and 2.0 Å for Ta", "hse06_gap_eV": 2.39, "r2scan_rvv10_gap_without_spin_orbit_coupling_eV": 1.74, "spin_orbit_coupling_included": true, "bare_ionisation_energy_eV": 5.32, "bare_electron_affinity_eV": 2.92}, "film": {"formula": "YbPd", "space_group": "Pm-3m", "lattice_lengths_A": [3.39, 3.39, 3.39], "face": "(110)", "cells_in_the_ending": 1, "outer_planes_before_relaxing": "YbPd, YbPd at 2.4 Å", "on_the_relaxed_bare_face": "each element's outermost atom lies at a depth of 0.0 Å for Yb and 0.5 Å for Pd", "note": "The lattice lengths are the unstrained crystal's, and the bare levels the strained film's.", "bare_work_function_eV": 3.09}, "fit": "3 cells of YbPd(110) on 1 of Cu₃TaSe₄(110), with [1-11] along [001], in 44.7 Å² and 70 atoms; the film is strained by −4.3% and −4.3% in the plane and +4.4% along its normal", "values": {"electron_barrier_eV": 0.48, "hole_barrier_eV": 1.91, "work_of_separation_J_per_m2": 1.4, "shortest_distance_across_A": 2.57, "interface_dipole_eV": -0.32}, "standard_errors": {}, "definitions": {"electron_barrier_eV": "The substrate's conduction edge less the Fermi level.", "hole_barrier_eV": "The Fermi level less the substrate's valence edge.", "work_of_separation_J_per_m2": "The energy to part the interface into two relaxed slabs, with the film still strained.", "shortest_distance_across_A": "The shortest distance between an atom of the substrate and one of the film.", "interface_dipole_eV": "How far joining raises the film's levels against the substrate's, from where a common vacuum level puts them."}, "search": ["the learned potential PET-MAD, with D3's dispersion, relaxed 32 placings, and has a work of separation of 1.75 J/m² for this one", "Cu₃TaSe₄ ends, before relaxing and in one cell of its face, in CuSe, CuTaSe₂ at 2.0 Å (the cut goes through a plane of Cu₂Se₂, and leaves it partly filled, with CuSe)", "YbPd ends, before relaxing and in one cell of its face, in YbPd, YbPd at 2.4 Å", "the potential has no spin, and was given Ca in place of Yb"], "other_endings": [], "bonding": "shortest distance across 2.57 Å (Pd–Cu, the film's atom first); contacts within 1.17 times their covalent radii and 0.7 Å of both atoms' shortest: Pd–Cu 4.5 per nm² at 2.57–2.58 Å, Pd–Se 2.2 per nm² at 2.67 Å, Yb–Se 11.2 per nm² at 2.79–3.25 Å, Yb–Cu 4.5 per nm² at 2.91–3.14 Å, Yb–Ta 2.2 per nm² at 3.57 Å", "structure": {"cell_A": [[5.619, 0.0, 0.0], [0.0, 7.947, 0.0], [0.0, 0.0, 46.08]], "symbols": "Se Cu Cu Ta Se Se Se Cu Cu Se Cu Ta Se Se Se Cu Cu Se Cu Ta Se Se Se Cu Cu Se Cu Ta Se Se Se Cu Cu Se Cu Ta Se Se Cu Se Yb Pd Yb Pd Yb Pd Yb Pd Yb Pd Yb Pd Yb Pd Yb Pd Yb Pd Yb Pd Yb Pd Yb Pd Yb Pd Yb Pd Yb Pd", "substrate_atoms": 40, "positions_from_the_learned_potential_A": [[4.29, 4.2, 6.75], [3.06, 6.09, 7.24], [0.01, 4.0, 8.76], [2.81, 3.97, 8.71], [1.39, 6.02, 8.86], [1.41, 2.01, 8.69], [4.22, 0.0, 10.74], [2.75, 1.96, 10.72], [2.86, 5.93, 10.78], [4.2, 3.93, 10.73], [0.0, 0.0, 12.73], [2.81, 0.0, 12.73], [1.4, 2.0, 12.73], [1.4, 5.95, 12.73], [4.22, 3.97, 14.71], [2.81, 5.96, 14.72], [2.81, 1.99, 14.72], [4.22, 0.0, 14.73], [0.0, 3.97, 16.7], [2.81, 3.97, 16.7], [1.4, 5.97, 16.7], [1.4, 1.98, 16.7], [4.22, 0.0, 18.68], [2.81, 1.99, 18.69], [2.81, 5.96, 18.69], [4.22, 3.97, 18.7], [0.0, 0.0, 20.68], [2.81, 0.0, 20.68], [1.4, 2.0, 20.68], [1.4, 5.95, 20.68], [4.2, 3.92, 22.56], [2.87, 5.93, 22.59], [2.78, 1.95, 22.68], [4.24, 7.94, 22.69], [0.06, 3.93, 24.43], [2.85, 3.98, 24.58], [1.39, 5.98, 24.55], [1.45, 1.97, 24.78], [2.59, 5.9, 26.62], [4.34, 4.02, 26.51], [0.4, 7.81, 39.33], [3.2, 7.81, 38.76], [2.28, 6.48, 36.38], [1.34, 1.18, 36.71], [0.41, 7.8, 33.85], [3.22, 7.8, 33.85], [2.18, 6.43, 31.4], [0.71, 0.46, 29.65], [0.11, 7.79, 26.69], [3.02, 7.94, 28.18], [2.27, 2.51, 39.33], [5.08, 2.51, 38.76], [4.15, 1.18, 36.38], [3.21, 3.83, 36.71], [2.28, 2.5, 33.85], [5.09, 2.5, 33.85], [3.76, 1.1, 30.86], [3.42, 3.88, 31.36], [1.92, 2.78, 27.77], [4.76, 2.31, 28.43], [4.14, 5.16, 39.33], [1.33, 5.16, 38.76], [0.4, 3.83, 36.38], [5.08, 6.48, 36.71], [4.15, 5.15, 33.85], [1.34, 5.15, 33.85], [0.6, 3.4, 31.0], [5.08, 6.42, 31.41], [4.24, 5.41, 28.94], [1.35, 5.79, 28.87]], "relaxed_positions_A": [[4.29, 4.2, 6.75], [3.06, 6.09, 7.24], [0.01, 4.0, 8.76], [2.81, 3.97, 8.71], [1.39, 6.02, 8.86], [1.41, 2.01, 8.69], [4.22, 0.0, 10.74], [2.75, 1.96, 10.72], [2.86, 5.93, 10.78], [4.2, 3.93, 10.73], [0.0, 0.0, 12.73], [2.81, 0.0, 12.73], [1.4, 2.0, 12.73], [1.4, 5.95, 12.73], [4.22, 3.97, 14.71], [2.81, 5.96, 14.72], [2.81, 1.99, 14.72], [4.22, 0.0, 14.73], [0.0, 3.97, 16.7], [2.81, 3.97, 16.7], [1.4, 5.97, 16.7], [1.4, 1.98, 16.7], [4.22, 0.0, 18.68], [2.81, 1.99, 18.69], [2.81, 5.96, 18.69], [4.22, 3.97, 18.7], [0.0, 0.0, 20.68], [2.81, 0.0, 20.68], [1.4, 2.0, 20.68], [1.4, 5.95, 20.68], [4.19, 3.91, 22.55], [2.86, 5.94, 22.6], [2.75, 1.93, 22.72], [4.23, 7.94, 22.68], [0.05, 3.93, 24.45], [2.81, 3.99, 24.58], [1.38, 6.0, 24.55], [1.43, 1.96, 24.86], [2.72, 5.97, 26.57], [4.33, 3.99, 26.47], [0.4, 7.78, 39.21], [3.21, 7.78, 38.64], [2.28, 6.45, 36.26], [1.34, 1.15, 36.59], [0.41, 7.77, 33.73], [3.22, 7.77, 33.73], [2.18, 6.42, 31.28], [0.83, 0.55, 29.8], [0.19, 7.8, 26.97], [3.06, 7.89, 28.25], [2.27, 2.48, 39.21], [5.08, 2.48, 38.64], [4.15, 1.15, 36.26], [3.21, 3.8, 36.59], [2.28, 2.47, 33.73], [5.09, 2.47, 33.73], [3.79, 1.08, 30.86], [3.39, 3.84, 31.26], [1.97, 2.75, 27.82], [4.78, 2.32, 28.51], [4.14, 5.13, 39.21], [1.33, 5.13, 38.64], [0.41, 3.8, 36.26], [5.09, 6.45, 36.59], [4.16, 5.12, 33.73], [1.35, 5.12, 33.73], [0.6, 3.4, 30.99], [5.06, 6.4, 31.36], [4.3, 5.32, 28.92], [1.42, 5.65, 28.78]], "largest_force_eV_per_A": 0.034}, "notes_on_the_results": {"known_limit": "Against measurements of liquid metals on crystals with a gap, this method's works of separation did worse than predicting no change. They are those of ideal, clean faces, and can be many times the measured ones, above all on diamond, SiC and nitrides. ", "warnings": ["Cu₃TaSe₄'s bare levels, and so the dipole, are those of its partly filled plane, and may be far from a real surface's. So may the line-up, where the crystals hardly bond.", "The joined cell has rearranged, moving an atom of Yb in YbPd by 1.8 Å, and another search could end elsewhere.", "In the joined cell, through much of the slab of YbPd, some distances between neighbours have changed by about 0.3 Å beyond any strain, so it may no longer have the structure that is named."]}, "run_times": ["structure search with the learned potential PET-MAD and D3 (70 atoms): 161 s on 16 vCPUs (AMD EPYC).", "r²SCAN+rVV10 potentials and edges of a bulk crystal in our DFT code (8 atoms): 5 s on 16 vCPUs (AMD EPYC).", "HSE06 band edges of a bulk crystal in our DFT code (8 atoms): 12 s on 16 vCPUs (AMD EPYC).", "r²SCAN+rVV10 relaxation of a slab in our DFT code, 2 runs (30 to 70 atoms): 260 to 1,035 s each on 16 vCPUs (AMD EPYC).", "r²SCAN+rVV10 single point of a slab in our DFT code, 2 runs (30 to 70 atoms): 142 to 1,153 s each on 16 vCPUs (AMD EPYC).", "r²SCAN+rVV10 relaxation of a slab in our DFT code (40 atoms): 69 s on 16 vCPUs (Intel Xeon).", "r²SCAN+rVV10 single point of a slab in our DFT code (40 atoms): 75 s on 16 vCPUs (AMD EPYC)."]}